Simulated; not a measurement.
{"series": "Selective deposition: HfCp(OMe)₃ [(cyclopentadienyl)trimethoxohafnium] on a layer of SiMe₂(NMe₂)₂ [bis(dimethylamino)dimethylsilane] on each surface", "what_changes": "the surface", "about": "These values are gathered from the members' own records, and the series may have further members that aren't given here. A pair of members is compared in the methods that have both. The methods disagree on it if two put it in opposite orders, each by more than any stated margin, and it's otherwise too close to tell if one is within that margin. Signs are counted likewise. A percentage is null where the mean size is within the margin. Agreement between methods doesn't show that they're right.", "quantities": [{"quantity": "the whole precursor's adsorption energy on the full layer, in eV", "methods_and_checks": ["Plane-wave PAW DFT on slabs in the DFT code. Learned potentials proposed the structures, r²SCAN+rVV10 converged them, and any other method is a single point on those. Energies have no zero-point terms. Each member has the fastest of its searched reactions, by transition-state theory at 250 °C and 10 Pa, so the sort can change along the series. A product can fall back until its by-product leaves, or until a further step uses it up, which is assumed to take a second. An H atom that splits off an arriving molecule on a metal is assumed not to return. The layer is one packing in a small periodic cell, on an ideal slab, and a missing molecule repeats in every cell. A real layer has a range of gaps, and boundaries and dirt, and can spread aside to make room. A co-reactant can also change it, as by hydrolysing a silane's remaining ligands. So these numbers don't say whether a real film grows. No barrier in a layer has been checked against a measurement. Forty cases on layers were searched again, from another seed and with twice the effort. In r²SCAN+rVV10, 76 bound states moved by 0.06 eV on average (5% of the binding), and three were lower by 0.2 to 0.9 eV. 126 reactions' tops moved by 0.15 eV (13% of their mean distance from the gas's level): 12 were lower by 0.2 to 1.3 eV, and 14 higher by 0.2 to 1.0. So the fastest rate at 250 °C moved over a hundredfold on 17 of 75 faces. Both searches share their potentials and their rules for sites, and can miss the same path. These are calculated steps on ideal slabs, and no forecast of whether or where a film grows, even where the methods agree. A rule that we built on such steps called 22 of 50 published cases of selective deposition rightly (44%), where always saying “no selectivity” gets 25."], "members": [{"member": "amorphous HfO₂ with 6.7 OH per nm²", "r²SCAN+rVV10": -0.85, "rev-vdW-DF2": -0.7, "optB88-vdW": -1.02, "HSE06-D3(BJ)": -0.95, "ωB97M-V": -0.95}, {"member": "amorphous SiO₂ with 4.1 OH per nm²", "r²SCAN+rVV10": -0.76, "rev-vdW-DF2": -0.61, "optB88-vdW": -1.04, "HSE06-D3(BJ)": -0.77, "ωB97M-V": -0.92}, {"member": "bare Ru(0001)", "r²SCAN+rVV10": -0.78, "rev-vdW-DF2": -0.61, "optB88-vdW": -0.91}, {"member": "bare W(110)", "r²SCAN+rVV10": -0.66, "rev-vdW-DF2": -0.53, "optB88-vdW": -0.79}], "agreement": {"margin": 0.1, "all methods": {"on_each_member's_sign": {"agree": 4, "disagree": 0}, "on_each_pair's_order": {"agree": 1, "disagree": 0, "too_close_to_tell": 5}}, "rev-vdW-DF2 against r²SCAN+rVV10": {"on_each_member's_sign": {"agree": 4, "disagree": 0}, "on_each_pair's_order": {"agree": 1, "disagree": 0, "too_close_to_tell": 5}, "mean_difference": 0.15, "mean_absolute_difference_as_percent_of_the_mean_size": 19.7, "mean_absolute_difference_in_changes_between_members_as_percent_of_their_mean_size": null}, "optB88-vdW against r²SCAN+rVV10": {"on_each_member's_sign": {"agree": 4, "disagree": 0}, "on_each_pair's_order": {"agree": 2, "disagree": 0, "too_close_to_tell": 4}, "mean_difference": -0.178, "mean_absolute_difference_as_percent_of_the_mean_size": 23.3, "mean_absolute_difference_in_changes_between_members_as_percent_of_their_mean_size": null}, "HSE06-D3(BJ) against r²SCAN+rVV10": {"on_each_member's_sign": {"agree": 2, "disagree": 0}, "on_each_pair's_order": {"agree": 0, "disagree": 0, "too_close_to_tell": 1}, "mean_difference": -0.055, "mean_absolute_difference_as_percent_of_the_mean_size": 6.8, "mean_absolute_difference_in_changes_between_members_as_percent_of_their_mean_size": null}, "ωB97M-V against r²SCAN+rVV10": {"on_each_member's_sign": {"agree": 2, "disagree": 0}, "on_each_pair's_order": {"agree": 0, "disagree": 0, "too_close_to_tell": 1}, "mean_difference": -0.13, "mean_absolute_difference_as_percent_of_the_mean_size": 16.1, "mean_absolute_difference_in_changes_between_members_as_percent_of_their_mean_size": null}}}, {"quantity": "the energy of the fastest reaction's top on the full layer, from the reactants, in eV", "methods_and_checks": ["Plane-wave PAW DFT on slabs in the DFT code. Learned potentials proposed the structures, r²SCAN+rVV10 converged them, and any other method is a single point on those. Energies have no zero-point terms. Each member has the fastest of its searched reactions, by transition-state theory at 250 °C and 10 Pa, so the sort can change along the series. A product can fall back until its by-product leaves, or until a further step uses it up, which is assumed to take a second. An H atom that splits off an arriving molecule on a metal is assumed not to return. The layer is one packing in a small periodic cell, on an ideal slab, and a missing molecule repeats in every cell. A real layer has a range of gaps, and boundaries and dirt, and can spread aside to make room. A co-reactant can also change it, as by hydrolysing a silane's remaining ligands. So these numbers don't say whether a real film grows. No barrier in a layer has been checked against a measurement. Forty cases on layers were searched again, from another seed and with twice the effort. In r²SCAN+rVV10, 76 bound states moved by 0.06 eV on average (5% of the binding), and three were lower by 0.2 to 0.9 eV. 126 reactions' tops moved by 0.15 eV (13% of their mean distance from the gas's level): 12 were lower by 0.2 to 1.3 eV, and 14 higher by 0.2 to 1.0. So the fastest rate at 250 °C moved over a hundredfold on 17 of 75 faces. Both searches share their potentials and their rules for sites, and can miss the same path. These are calculated steps on ideal slabs, and no forecast of whether or where a film grows, even where the methods agree. A rule that we built on such steps called 22 of 50 published cases of selective deposition rightly (44%), where always saying “no selectivity” gets 25."], "members": [{"member": "amorphous HfO₂ with 6.7 OH per nm²", "note": "O–H* + HfCp(OMe)₃ → O–Hf(C₅H₅)(OMe)₂* + MeOH. Its top is a constrained structure, and no saddle. Somewhere on its path other bonds changed too, or an inhibitor was pushed up.", "r²SCAN+rVV10": -0.06, "rev-vdW-DF2": 0.23, "optB88-vdW": -0.18, "HSE06-D3(BJ)": -0.14, "ωB97M-V": -0.22}, {"member": "amorphous SiO₂ with 4.1 OH per nm²", "note": "O–H* + HfCp(OMe)₃ → O–Hf(C₅H₅)(OMe)₂* + MeOH.", "r²SCAN+rVV10": -0.15, "rev-vdW-DF2": 0.17, "optB88-vdW": -0.31, "HSE06-D3(BJ)": -0.01, "ωB97M-V": -0.3}, {"member": "bare Ru(0001)", "note": "HfCp(OMe)₃ → C₈H₁₃HfO₃* + H*, by C–H scission.", "r²SCAN+rVV10": 0.27, "rev-vdW-DF2": 0.53, "optB88-vdW": 0.27}, {"member": "bare W(110)", "note": "HfCp(OMe)₃ → C₈H₁₃HfO₃* + H*, by C–H scission.", "r²SCAN+rVV10": 0.76, "rev-vdW-DF2": 0.92, "optB88-vdW": 0.73}], "agreement": {"margin": 0.1, "all methods": {"on_each_member's_sign": {"agree": 2, "disagree": 2}, "on_each_pair's_order": {"agree": 5, "disagree": 1}}, "rev-vdW-DF2 against r²SCAN+rVV10": {"on_each_member's_sign": {"agree": 2, "disagree": 1, "too_close_to_tell": 1}, "on_each_pair's_order": {"agree": 5, "disagree": 0, "too_close_to_tell": 1}, "mean_difference": 0.258, "mean_absolute_difference_as_percent_of_the_mean_size": 83.1, "mean_absolute_difference_in_changes_between_members_as_percent_of_their_mean_size": 16.7}, "optB88-vdW against r²SCAN+rVV10": {"on_each_member's_sign": {"agree": 3, "disagree": 0, "too_close_to_tell": 1}, "on_each_pair's_order": {"agree": 5, "disagree": 0, "too_close_to_tell": 1}, "mean_difference": -0.0775, "mean_absolute_difference_as_percent_of_the_mean_size": 25.0, "mean_absolute_difference_in_changes_between_members_as_percent_of_their_mean_size": 18.6}, "HSE06-D3(BJ) against r²SCAN+rVV10": {"on_each_member's_sign": {"agree": 0, "disagree": 0, "too_close_to_tell": 2}, "on_each_pair's_order": {"agree": 0, "disagree": 0, "too_close_to_tell": 1}, "mean_difference": 0.03, "mean_absolute_difference_as_percent_of_the_mean_size": 104.8, "mean_absolute_difference_in_changes_between_members_as_percent_of_their_mean_size": null}, "ωB97M-V against r²SCAN+rVV10": {"on_each_member's_sign": {"agree": 1, "disagree": 0, "too_close_to_tell": 1}, "on_each_pair's_order": {"agree": 0, "disagree": 0, "too_close_to_tell": 1}, "mean_difference": -0.155, "mean_absolute_difference_as_percent_of_the_mean_size": 147.6, "mean_absolute_difference_in_changes_between_members_as_percent_of_their_mean_size": null}}}, {"quantity": "the whole precursor's adsorption energy on the layer with one molecule missing, in eV", "methods_and_checks": ["Plane-wave PAW DFT on slabs in the DFT code. Learned potentials proposed the structures, r²SCAN+rVV10 converged them, and any other method is a single point on those. Energies have no zero-point terms. Each member has the fastest of its searched reactions, by transition-state theory at 250 °C and 10 Pa, so the sort can change along the series. A product can fall back until its by-product leaves, or until a further step uses it up, which is assumed to take a second. An H atom that splits off an arriving molecule on a metal is assumed not to return. The layer is one packing in a small periodic cell, on an ideal slab, and a missing molecule repeats in every cell. A real layer has a range of gaps, and boundaries and dirt, and can spread aside to make room. A co-reactant can also change it, as by hydrolysing a silane's remaining ligands. So these numbers don't say whether a real film grows. No barrier in a layer has been checked against a measurement. Forty cases on layers were searched again, from another seed and with twice the effort. In r²SCAN+rVV10, 76 bound states moved by 0.06 eV on average (5% of the binding), and three were lower by 0.2 to 0.9 eV. 126 reactions' tops moved by 0.15 eV (13% of their mean distance from the gas's level): 12 were lower by 0.2 to 1.3 eV, and 14 higher by 0.2 to 1.0. So the fastest rate at 250 °C moved over a hundredfold on 17 of 75 faces. Both searches share their potentials and their rules for sites, and can miss the same path. These are calculated steps on ideal slabs, and no forecast of whether or where a film grows, even where the methods agree. A rule that we built on such steps called 22 of 50 published cases of selective deposition rightly (44%), where always saying “no selectivity” gets 25."], "members": [{"member": "amorphous HfO₂ with 6.7 OH per nm²", "r²SCAN+rVV10": -2.04, "rev-vdW-DF2": -1.54, "optB88-vdW": -1.99, "HSE06-D3(BJ)": -2.01, "ωB97M-V": -2.23}, {"member": "amorphous SiO₂ with 4.1 OH per nm²", "r²SCAN+rVV10": -0.89, "rev-vdW-DF2": -0.78, "optB88-vdW": -1.15, "HSE06-D3(BJ)": -0.95, "ωB97M-V": -0.98}, {"member": "bare Ru(0001)", "r²SCAN+rVV10": -1.68, "rev-vdW-DF2": -1.34, "optB88-vdW": -1.33}, {"member": "bare W(110)", "r²SCAN+rVV10": -2.82, "rev-vdW-DF2": -2.27, "optB88-vdW": -2.26}], "agreement": {"margin": 0.1, "all methods": {"on_each_member's_sign": {"agree": 4, "disagree": 0}, "on_each_pair's_order": {"agree": 6, "disagree": 0}}, "rev-vdW-DF2 against r²SCAN+rVV10": {"on_each_member's_sign": {"agree": 4, "disagree": 0}, "on_each_pair's_order": {"agree": 6, "disagree": 0}, "mean_difference": 0.375, "mean_absolute_difference_as_percent_of_the_mean_size": 20.2, "mean_absolute_difference_in_changes_between_members_as_percent_of_their_mean_size": 24.1}, "optB88-vdW against r²SCAN+rVV10": {"on_each_member's_sign": {"agree": 4, "disagree": 0}, "on_each_pair's_order": {"agree": 6, "disagree": 0}, "mean_difference": 0.175, "mean_absolute_difference_as_percent_of_the_mean_size": 16.4, "mean_absolute_difference_in_changes_between_members_as_percent_of_their_mean_size": 44.9}, "HSE06-D3(BJ) against r²SCAN+rVV10": {"on_each_member's_sign": {"agree": 2, "disagree": 0}, "on_each_pair's_order": {"agree": 1, "disagree": 0}, "mean_difference": -0.015, "mean_absolute_difference_as_percent_of_the_mean_size": 3.1, "mean_absolute_difference_in_changes_between_members_as_percent_of_their_mean_size": 7.8}, "ωB97M-V against r²SCAN+rVV10": {"on_each_member's_sign": {"agree": 2, "disagree": 0}, "on_each_pair's_order": {"agree": 1, "disagree": 0}, "mean_difference": -0.14, "mean_absolute_difference_as_percent_of_the_mean_size": 9.6, "mean_absolute_difference_in_changes_between_members_as_percent_of_their_mean_size": 8.7}}}, {"quantity": "the energy of the fastest reaction's top on the layer with one molecule missing, from the reactants, in eV", "methods_and_checks": ["Plane-wave PAW DFT on slabs in the DFT code. Learned potentials proposed the structures, r²SCAN+rVV10 converged them, and any other method is a single point on those. Energies have no zero-point terms. Each member has the fastest of its searched reactions, by transition-state theory at 250 °C and 10 Pa, so the sort can change along the series. A product can fall back until its by-product leaves, or until a further step uses it up, which is assumed to take a second. An H atom that splits off an arriving molecule on a metal is assumed not to return. The layer is one packing in a small periodic cell, on an ideal slab, and a missing molecule repeats in every cell. A real layer has a range of gaps, and boundaries and dirt, and can spread aside to make room. A co-reactant can also change it, as by hydrolysing a silane's remaining ligands. So these numbers don't say whether a real film grows. No barrier in a layer has been checked against a measurement. Forty cases on layers were searched again, from another seed and with twice the effort. In r²SCAN+rVV10, 76 bound states moved by 0.06 eV on average (5% of the binding), and three were lower by 0.2 to 0.9 eV. 126 reactions' tops moved by 0.15 eV (13% of their mean distance from the gas's level): 12 were lower by 0.2 to 1.3 eV, and 14 higher by 0.2 to 1.0. So the fastest rate at 250 °C moved over a hundredfold on 17 of 75 faces. Both searches share their potentials and their rules for sites, and can miss the same path. These are calculated steps on ideal slabs, and no forecast of whether or where a film grows, even where the methods agree. A rule that we built on such steps called 22 of 50 published cases of selective deposition rightly (44%), where always saying “no selectivity” gets 25."], "members": [{"member": "amorphous HfO₂ with 6.7 OH per nm²", "note": "O–H* + HfCp(OMe)₃ → O–Hf(C₅H₅)(OMe)₂* + MeOH.", "r²SCAN+rVV10": -1.58, "rev-vdW-DF2": -1.11, "optB88-vdW": -1.56, "HSE06-D3(BJ)": -1.6, "ωB97M-V": -1.72}, {"member": "amorphous SiO₂ with 4.1 OH per nm²", "note": "O–H* + HfCp(OMe)₃ → O–Hf(C₅H₅)(OMe)₂* + MeOH.", "r²SCAN+rVV10": -0.63, "rev-vdW-DF2": -0.41, "optB88-vdW": -0.86, "HSE06-D3(BJ)": -0.61, "ωB97M-V": -0.74}, {"member": "bare Ru(0001)", "note": "HfCp(OMe)₃ → C₈H₁₃HfO₃* + H*, by C–H scission.", "r²SCAN+rVV10": -1.12, "rev-vdW-DF2": -0.55, "optB88-vdW": -0.62}, {"member": "bare W(110)", "note": "HfCp(OMe)₃ → C₈H₁₃HfO₃* + H*, by C–H scission.", "r²SCAN+rVV10": -2.72, "rev-vdW-DF2": -2.18, "optB88-vdW": -2.15}], "agreement": {"margin": 0.1, "all methods": {"on_each_member's_sign": {"agree": 4, "disagree": 0}, "on_each_pair's_order": {"agree": 5, "disagree": 1}}, "rev-vdW-DF2 against r²SCAN+rVV10": {"on_each_member's_sign": {"agree": 4, "disagree": 0}, "on_each_pair's_order": {"agree": 6, "disagree": 0}, "mean_difference": 0.45, "mean_absolute_difference_as_percent_of_the_mean_size": 29.8, "mean_absolute_difference_in_changes_between_members_as_percent_of_their_mean_size": 16.6}, "optB88-vdW against r²SCAN+rVV10": {"on_each_member's_sign": {"agree": 4, "disagree": 0}, "on_each_pair's_order": {"agree": 5, "disagree": 1}, "mean_difference": 0.215, "mean_absolute_difference_as_percent_of_the_mean_size": 21.8, "mean_absolute_difference_in_changes_between_members_as_percent_of_their_mean_size": 42.8}, "HSE06-D3(BJ) against r²SCAN+rVV10": {"on_each_member's_sign": {"agree": 2, "disagree": 0}, "on_each_pair's_order": {"agree": 1, "disagree": 0}, "mean_difference": 0.0, "mean_absolute_difference_as_percent_of_the_mean_size": 1.8, "mean_absolute_difference_in_changes_between_members_as_percent_of_their_mean_size": 4.2}, "ωB97M-V against r²SCAN+rVV10": {"on_each_member's_sign": {"agree": 2, "disagree": 0}, "on_each_pair's_order": {"agree": 1, "disagree": 0}, "mean_difference": -0.125, "mean_absolute_difference_as_percent_of_the_mean_size": 11.3, "mean_absolute_difference_in_changes_between_members_as_percent_of_their_mean_size": 3.2}}}]}